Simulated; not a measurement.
{"material": "P4/mmm FePt(101) on P4₂/mnm MgF₂(101)", "family": "metals on semiconductors and insulators", "design": {"substrate": "MgF2", "film": "FePt", "fit": 1}, "method": "One abrupt interface between two stoichiometric slabs in vacuum, at 0 K, with the film strained to the substrate. Indices are on the axes of each space group's standard setting. Each crystal was relaxed beforehand in r²SCAN+rVV10 in VASP. The learned potential PET-MAD ranked its faces and endings, and with D3 chose the arrangement, and but for magnetic metals and some other magnets set the film's thinning and inner displacements and each slab's far face, which DFT holds as they are. r²SCAN+rVV10 in our DFT code (PAW, 480 eV, dipole correction) relaxed up to 6 Å on each side of the interface, and the same atoms of each slab alone, for up to three pairs of endings. The values are those of the pair with the highest work of separation less the cost of its two cuts, which is the potential's less what the bare slabs gain in DFT. Band edges are those of the unstrained bulk crystals in HSE06, plus any spin–orbit shift from r²SCAN in VASP, lined up by the atoms' potentials in each slab's middle, and followed to the interface along any field there.", "check_against_measurements": {"summary": "The barriers were compared with published measurements on 249 pairs, whatever face was measured and with a pair's two barriers related by its measured gap, and were 0.45 eV off for electrons and 0.53 for holes (root mean square), with the largest misses on wide gaps. Their differences between two substrates under one metal beat predicting none, though for electrons only narrowly without the gaps of over 5 eV, but those between two metals on one substrate didn't: they were 0.44 eV off against 0.38, though 70% of those measured at 0.2 eV or more had the right sign. The works were compared with those of 62 pairs, mostly from liquid drops on ceramics or glass and then raised by 28% (the median by which the solid metals' calculated surface energies exceed their liquids' measured surface tensions), and were 0.76 J/m² too high on average, most of all on nitrides, SiC and diamond, and their differences were worse than predicting none (1.04 against 0.54 J/m²). The dipole is unchecked. Where two metals' barriers were calculated to differ by 0.65 eV or more, the measured difference was typically a third of that, so a ranking of metals is the calculation's, and may not hold in real contacts. The 25 electron barriers that were calculated at 0.6 eV or less, with 1.5 eV or more for holes, were 0.5 eV too low on average. About a fifth of the library was added after this comparison: most of its magnets, ordered alloys and semimetals, every crystal of over 24 atoms, and those with Pr, Nd or a noble gas. Eleven electron barriers with those metals, seven of them Cr's, were then 0.77 eV off, or 0.43 without Cr on BN, which was 2.2 eV too low. Three more were stopped unfinished.", "properties": {"electron barrier": {"bar": "missed, with an error in a change of substrate of 0.63 eV, against a bar of 0.40 and 1.31 for predicting no change", "least_change_taken_as_resolved": "0.65 eV"}, "hole barrier": {"bar": "missed, with an error in a change of substrate of 0.80 eV, against a bar of 0.40 and 1.71 for predicting no change", "least_change_taken_as_resolved": "0.8 eV"}}, "failed": {"a barrier's change between two metals on one substrate": "an error of 0.44 eV, against a bar of 0.40 and 0.38 for predicting no change", "work of separation": "an error in a change of 1.04 J/m², against a bar of 0.45 and 0.54 for predicting no change"}}, "known_limit": "Against measurements of liquid metals on crystals with a gap, this method's works of separation did worse than predicting no change. They are those of ideal, clean faces, and can be many times the measured ones, above all on diamond, SiC and nitrides.", "warnings": ["Nothing tests how far the two crystals would react in time, or whether this interface could be grown. Other faces, endings or oxygen contents can give very different values."], "substrate": {"formula": "MgF2", "space_group": "P4_2/mnm", "lattice_lengths_A": [4.586, 4.586, 3.027], "face": "(101)", "cells_in_the_ending": 1, "outer_planes_before_relaxing": "F₂, Mg₂ at 0.8 Å, F₂ at 1.5 Å, F₂ at 2.5 Å", "on_the_relaxed_bare_face": "each element's outermost atom lies at a depth of 0.0 Å for F and 0.8 Å for Mg", "hse06_gap_eV": 9.63, "r2scan_rvv10_gap_without_spin_orbit_coupling_eV": 8.14, "spin_orbit_coupling_included": false, "bare_ionisation_energy_eV": 10.65, "bare_electron_affinity_eV": 1.02}, "film": {"formula": "FePt", "space_group": "P4/mmm", "lattice_lengths_A": [2.727, 2.727, 3.709], "face": "(101)", "cells_in_the_ending": 1, "outer_planes_before_relaxing": "FePt, FePt at 2.2 Å", "on_the_relaxed_bare_face": "each element's outermost atom lies at a depth of 0.0 Å for Fe and 0.3 Å for Pt", "note": "The lattice lengths are the unstrained crystal's, and the bare levels the strained film's.", "bare_work_function_eV": 4.81}, "fit": "2 cells of FePt(101) on 1 of MgF₂(101), with [10-1] along [010], in 25.2 Å² and 72 atoms; the film is strained by +0.7% and −0.4% in the plane and −0.2% along its normal", "values": {"electron_barrier_eV": 3.38, "hole_barrier_eV": 6.26, "work_of_separation_J_per_m2": 1.17, "shortest_distance_across_A": 2.04, "interface_dipole_eV": 0.41}, "standard_errors": {}, "definitions": {"electron_barrier_eV": "The substrate's conduction edge less the Fermi level.", "hole_barrier_eV": "The Fermi level less the substrate's valence edge.", "work_of_separation_J_per_m2": "The energy to part the interface into two relaxed slabs, with the film still strained.", "shortest_distance_across_A": "The shortest distance between an atom of the substrate and one of the film.", "interface_dipole_eV": "How far joining raises the film's levels against the substrate's, from where a common vacuum level puts them."}, "search": ["the learned potential PET-MAD, with D3's dispersion, relaxed 32 placings, and has a work of separation of 1.57 J/m² for this one", "MgF₂ ends, before relaxing and in one cell of its face, in F₂, Mg₂ at 0.8 Å, F₂ at 1.5 Å, F₂ at 2.5 Å", "FePt ends, before relaxing and in one cell of its face, in FePt, FePt at 2.2 Å", "FePt's (101) is (111) on the fcc-like axes that are often used for it", "the potential has no spin, and was given Cr in place of Fe", "in the search, ferromagnetic FePt kept its bulk's structure throughout"], "other_endings": [], "bonding": "shortest distance across 2.04 Å (Fe–F, the film's atom first); contacts within 1.17 times their covalent radii and 0.7 Å of both atoms' shortest: Fe–F 7.9 per nm² at 2.04–2.05 Å, Pt–Mg 7.9 per nm² at 3.16–3.17 Å", "structure": {"cell_A": [[4.586, 0.0, 0.0], [0.0, 5.495, 0.0], [0.0, 0.0, 46.08]], "symbols": "F F Mg Mg F F F F Mg Mg F F F F Mg Mg F F F F Mg Mg F F F F Mg Mg F F F F Mg Mg F F F F Mg Mg F F F F Mg Mg F F Fe Pt Fe Pt Fe Pt Fe Pt Fe Pt Fe Pt Fe Pt Fe Pt Fe Pt Fe Pt Fe Pt Fe Pt", "substrate_atoms": 48, "positions_from_the_learned_potential_A": [[1.38, 5.0, 6.97], [0.91, 2.26, 6.97], [0.13, 0.72, 7.76], [2.16, 3.47, 7.75], [3.19, 1.84, 8.42], [3.69, 4.58, 8.42], [1.39, 3.35, 9.54], [0.9, 0.6, 9.54], [4.57, 4.5, 10.26], [2.31, 1.75, 10.26], [3.19, 0.16, 11.02], [3.69, 2.9, 11.02], [1.39, 1.68, 12.03], [0.9, 4.43, 12.03], [0.0, 2.84, 12.8], [2.29, 0.09, 12.8], [3.2, 4.0, 13.56], [3.68, 1.25, 13.56], [1.39, 0.01, 14.56], [0.9, 2.76, 14.56], [0.0, 1.17, 15.32], [2.29, 3.92, 15.32], [3.2, 2.33, 16.09], [3.68, 5.08, 16.09], [1.39, 3.84, 17.08], [0.9, 1.1, 17.08], [0.0, 5.0, 17.85], [2.29, 2.25, 17.85], [3.2, 0.66, 18.61], [3.68, 3.41, 18.61], [1.39, 2.18, 19.61], [0.9, 4.92, 19.61], [0.0, 3.33, 20.37], [2.29, 0.59, 20.37], [3.21, 4.5, 21.16], [3.67, 1.75, 21.16], [1.38, 0.51, 22.15], [0.91, 3.25, 22.15], [4.58, 1.67, 22.9], [2.3, 4.41, 22.9], [3.22, 2.85, 23.71], [3.67, 0.1, 23.71], [1.35, 4.32, 24.67], [0.95, 1.57, 24.67], [0.05, 0.01, 25.45], [2.26, 2.76, 25.47], [3.34, 1.29, 26.14], [3.55, 4.05, 26.14], [4.57, 1.32, 39.11], [2.28, 2.69, 39.11], [1.59, 1.32, 36.92], [3.88, 2.69, 36.92], [3.2, 1.32, 34.73], [0.91, 2.69, 34.73], [0.22, 1.32, 32.54], [2.52, 2.69, 32.54], [1.83, 1.32, 30.34], [4.13, 2.69, 30.34], [3.44, 1.32, 28.15], [1.15, 2.69, 28.15], [4.57, 4.07, 39.11], [2.28, 5.44, 39.11], [1.59, 4.07, 36.92], [3.88, 5.44, 36.92], [3.2, 4.07, 34.73], [0.91, 5.44, 34.73], [0.22, 4.07, 32.54], [2.52, 5.44, 32.54], [1.83, 4.07, 30.34], [4.13, 5.44, 30.34], [3.44, 4.07, 28.15], [1.15, 5.44, 28.15]], "relaxed_positions_A": [[1.38, 5.0, 6.97], [0.91, 2.26, 6.97], [0.13, 0.72, 7.76], [2.16, 3.47, 7.75], [3.19, 1.84, 8.42], [3.69, 4.58, 8.42], [1.39, 3.35, 9.54], [0.9, 0.6, 9.54], [4.57, 4.5, 10.26], [2.31, 1.75, 10.26], [3.19, 0.16, 11.02], [3.69, 2.9, 11.02], [1.39, 1.68, 12.03], [0.9, 4.43, 12.03], [0.0, 2.84, 12.8], [2.29, 0.09, 12.8], [3.2, 4.0, 13.56], [3.68, 1.25, 13.56], [1.39, 0.01, 14.56], [0.9, 2.76, 14.56], [0.0, 1.17, 15.32], [2.29, 3.92, 15.32], [3.2, 2.33, 16.09], [3.68, 5.08, 16.09], [1.39, 3.84, 17.08], [0.9, 1.1, 17.08], [0.0, 5.0, 17.85], [2.29, 2.25, 17.85], [3.2, 0.66, 18.61], [3.68, 3.41, 18.61], [1.39, 2.18, 19.61], [0.9, 4.92, 19.61], [0.0, 3.33, 20.37], [2.29, 0.59, 20.37], [3.2, 4.49, 21.14], [3.68, 1.74, 21.14], [1.39, 0.51, 22.15], [0.89, 3.26, 22.15], [4.58, 1.67, 22.92], [2.3, 4.42, 22.92], [3.18, 2.82, 23.68], [3.7, 0.06, 23.68], [1.36, 4.33, 24.69], [0.92, 1.58, 24.69], [0.04, -0.0, 25.47], [2.25, 2.74, 25.46], [3.29, 1.25, 26.1], [3.59, 3.99, 26.1], [3.97, 1.29, 39.26], [1.68, 2.66, 39.26], [1.0, 1.29, 37.06], [3.29, 2.66, 37.06], [2.6, 1.29, 34.87], [0.31, 2.66, 34.87], [-0.36, 1.29, 32.62], [1.96, 2.66, 32.71], [1.15, 1.29, 30.63], [3.48, 2.66, 30.37], [3.41, 1.27, 28.14], [1.12, 2.67, 28.43], [3.97, 4.04, 39.26], [1.68, 5.41, 39.26], [1.0, 4.04, 37.06], [3.29, 5.41, 37.06], [2.6, 4.04, 34.87], [0.31, 5.41, 34.87], [-0.36, 4.04, 32.62], [1.95, 5.41, 32.7], [1.15, 4.03, 30.63], [3.47, 5.41, 30.38], [3.43, 4.05, 28.14], [1.12, 5.41, 28.44]], "largest_force_eV_per_A": 0.079}, "run_times": ["structure search with the learned potential PET-MAD and D3 (72 atoms): 143 s on 16 vCPUs (AMD EPYC).", "r²SCAN+rVV10 potentials and edges of a bulk crystal in our DFT code (6 atoms): 3 s on 16 vCPUs (AMD EPYC).", "HSE06 band edges of a bulk crystal in our DFT code (6 atoms): 5 s on 16 vCPUs (Intel Xeon).", "r²SCAN+rVV10 relaxation of a slab in our DFT code, 3 runs (24 to 72 atoms): 56 to 782 s each on 16 vCPUs (AMD EPYC).", "r²SCAN+rVV10 single point of a slab in our DFT code, 3 runs (24 to 72 atoms): 38 to 247 s each on 16 vCPUs (AMD EPYC)."]}